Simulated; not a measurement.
{"formula": "K5CmMo4O16", "space_group": "P2/m", "property": "Bader charges", "method": {"name": "r²SCAN, with Bader's analysis of the density", "program": "our DFT code", "known_error": "In our tests on over 100 crystals, our DFT code's and VASP's mean charges of an element differed by 0.01 e in the median, and by about 0.3 e at most, in perchlorates, where our DFT code's match a calculation with all the electrons."}, "notes": ["Sites are numbered by element in the order of the structure's list, and are given only where an element's atoms differ by 0.05 e or more.", "A Bader charge is not an oxidation state: in a salt it's usually smaller, and in an alloy it also counts how the atoms share the space.", "Our own script averages the atoms' charges, and gives any maximum of the density on a bond between two like atoms of a non-metal or metalloid to those atoms.", "The values leave out spin–orbit coupling.", "The remaining notes are on the crystal's structure and ground state.", "Nearly all the compounds of Cm from which the hull is built are copies of like elements' compounds, so a missing competing phase is likelier than usual.", "In a wide-gap oxide of Ti, V, Nb, Ta, Mo or W, the gap in r²SCAN is typically 0 to 15% below the measured edge of absorption, by our tests.", "With spin–orbit coupling a gap in r²SCAN is usually too narrow, so it needn't be nearer the real one than the gap without.", "r²SCAN can choose the wrong magnetic order, or give one to a crystal that really has none."], "caution": "The crystal's structure or ground state is in some doubt; see the notes after the results.", "structure": {"cell": {"a": 7.794, "b": 6.08, "c": 9.595, "beta": 106.03}, "sites": [["K", "1a", 0, 0, 0], ["K", "2m", 0.4197, 0, 0.8134], ["K", "2n", 0.1525, 0.5, 0.7107], ["Cm", "1h", 0.5, 0.5, 0.5], ["Mo", "2m", 0.1886, 0, 0.4073], ["Mo", "2n", 0.2844, 0.5, 0.0937], ["O", "2m", 0.0451, 0, 0.6592], ["O", "2m", 0.2748, 0, 0.2594], ["O", "2n", 0.0961, 0.5, 0.159], ["O", "2n", 0.4792, 0.5, 0.251], ["O", "4o", 0.2758, 0.2444, 0.5086], ["O", "4o", 0.2868, 0.2674, 0.9854]], "relaxed_in": "r²SCAN", "starting_structure": "a guess, made by putting other elements into another crystal's structure, with its cell estimated from like compounds, by learned potentials and a fit to DFT's volumes"}, "values": {"mean_charges_e": {"K": 0.88, "Cm": 2.23, "Mo": 2.7, "O": -1.09}, "charges_of_unlike_sites_e": {"O1": -1.05, "O2": -1.0, "O3": -1.05, "O4": -1.18, "O5": -1.15, "O6": -1.07}, "mean_basin_volumes_Å3": {"K": 19.5, "Cm": 18.1, "Mo": 10.8, "O": 17.4}}, "ground_state": {"method": "r²SCAN", "program": "our DFT code", "energy_above_hull_meV_per_atom": 4, "magnetic_order": "ferromagnetic", "kind_of_order_is_decided_in_this_method": false}, "notes_on_the_results": {"notes": ["The remaining notes are on the crystal's structure and ground state.", "The magnetic order is undecided, since the lowest states are too close to rank with confidence.", "The gap depends on the order: in r²SCAN and on the same k-points, another state, with opposed spins and no net moment, has a gap that is 0.07 eV wider."]}, "run_times": {"this_property": ["Our DFT code, r²SCAN single point with Bader charges (26 atoms, 90 k-points, spin-polarised): 29 s on 16 vCPUs (AMD EPYC)."]}}